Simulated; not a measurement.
{"subject": "Segregation of Se to the Σ5 (210)[001] symmetric tilt boundary of Cu (fcc)", "series": ["Guests at the Σ5 (210)[001] symmetric tilt boundary of Cu (fcc), in which the guest changes", "Se at the grain boundaries of Cu (fcc), in which the boundary changes", "Se at the Σ5 (210)[001] symmetric tilt boundary of fcc metals, in which the host changes"], "method": "Plane-wave PAW r²SCAN, at a cutoff of 450 eV, with no spin–orbit coupling, zero-point energy or entropy. The periodic cell has 180 sites and one guest for every 0.86 nm² of the boundary, 8.8 Å from its images. Its size is fixed, and its second boundary, whose atoms are held, is 12.3 Å away. The learned potential PET-MAD proposed forms at the boundary from 20 starts. r²SCAN relaxed 7 of those forms, mostly the likeliest to be lowest. The perfect crystal, in a cell of 108 sites, was searched likewise. The starts had the guest both on sites and in holes, and an atom that it replaces goes to the perfect crystal. A guest beside a vacancy wasn't tried, and a large one may lie lower there. Relaxations ran to 0.015 eV/Å, looser than the program's default, on 4 k-points with a Gaussian smearing of 0.25 eV. Each energy is a single point on 27 k-points, at a smearing of 0.15 eV, with a search for lower electronic states, extrapolated to no smearing. In those the program solves a few k-points and interpolates to the rest, which isn't its default, and the search's trials take a coarser mesh. The other cells' meshes are about as dense. The other methods are such single points on r²SCAN's lowest structures, scaled to their own volume of Cu: PBEsol (360 eV, lengths × 0.9964) and RPBE (360 eV, lengths × 1.0269). Neighbours are an element's atoms up to 1.25 times as far as its nearest. A segregation energy is a form's energy less that of the guest's lowest form in the perfect crystal, so a negative one means that the boundary binds it. Whether the guest would dissolve or precipitate isn't tested.", "known_errors": "In our tests on 14 cases in metals, twice the area moved the lowest segregation energy by 0.04 eV on average (6% of the mean size, and at most 0.20 eV), and the change in the work of separation by 0.05 eV on average (5% of the mean size, and at most 0.39 eV). Harder searches on other potentials found a form over 0.05 eV lower, in the bulk or at the boundary, in none of 40 random cases, and on the faces in 1 of 40.", "lab_check": "This sort missed its lab check, of segregation energies in metals. Differences between guests' enthalpies in one metal were off by 0.43 eV, or 139% of their measured size. The median of three of our higher-energy boundaries stood for a polycrystal. Ours is the lowest site's energy at 0 K, while a measurement is made hot, and averages over many sites.", "clean_boundary": {"method": "r²SCAN", "crystal": "fcc", "sigma": 5, "disorientation_deg": 36.87, "energy_J_m2": 0.999, "excess_volume_A": 0.35, "work_of_separation_J_m2": 2.86, "roomiest_hole_radius_A": 2.02, "roomiest_hole_radius_in_the_bulk_A": 1.79, "repeat_in_coincidence_cells": 1, "found_by": "A search of 1,082 trials on interatomic potentials, ranked by the learned PET-MAD, varied the grains' slide, the boundary's number of atoms and its repeat, at the crystal's composition. r²SCAN relaxed the lowest candidates, and this is the lowest of those that ended soundly, or the simplest that ties with it."}, "in_the_perfect_crystal": [{"form": "in place of Cu", "r²SCAN": {"site_without_the_guest": {"neighbours": "12 Cu at a mean 2.53 Å", "Voronoi_volume_A3": 11.4}, "guest_to_neighbours_A": {"Cu": [2.59, 2.59, 2.59, 2.59, 2.59, 2.59, 2.59, 2.59, 2.59, 2.59, 2.6, 2.6]}, "guest_Voronoi_volume_A3": 12.3, "largest_move_of_the_host_A": 0.07, "guest_Bader_charge_e": -0.54}}], "at_the_boundary": [{"form": "in place of Cu, 1.1 Å from the plane", "such_places_per_nm2": 13.99, "r²SCAN": {"site_without_the_guest": {"neighbours": "10 Cu at a mean 2.49 Å", "Voronoi_volume_A3": 11.8}, "guest_to_neighbours_A": {"Cu": [2.29, 2.47, 2.48, 2.49, 2.51, 2.51, 2.51, 2.79, 2.8]}, "guest_Voronoi_volume_A3": 13.0, "largest_move_of_the_host_A": 0.22, "guest_Bader_charge_e": -0.58, "segregation_energy_eV": -0.95}}, {"form": "in place of Cu, on the plane (the roomiest site)", "such_places_per_nm2": 7.0, "r²SCAN": {"site_without_the_guest": {"neighbours": "12 Cu at a mean 2.63 Å", "Voronoi_volume_A3": 13.3}, "guest_to_neighbours_A": {"Cu": [2.65, 2.65, 2.66, 2.66, 2.67, 2.67, 2.71, 2.72, 2.72, 2.73, 2.78, 2.79]}, "guest_Voronoi_volume_A3": 14.4, "largest_move_of_the_host_A": 0.13, "guest_Bader_charge_e": -0.52, "segregation_energy_eV": -0.64}}, {"form": "in place of Cu, 1.7 Å from the plane", "such_places_per_nm2": 13.99, "r²SCAN": {"site_without_the_guest": {"neighbours": "11 Cu at a mean 2.55 Å", "Voronoi_volume_A3": 12.5}, "guest_to_neighbours_A": {"Cu": [2.48, 2.49, 2.5, 2.53, 2.54, 2.64, 2.65, 2.83, 2.89, 2.89, 2.9]}, "guest_Voronoi_volume_A3": 13.8, "largest_move_of_the_host_A": 0.13, "guest_Bader_charge_e": -0.5, "segregation_energy_eV": -0.46}}, {"form": "on a site of Cu, whose atom it has pushed into a hole, on the plane", "such_places_per_nm2": 7.0, "r²SCAN": {"site_without_the_guest": {"neighbours": "12 Cu at a mean 2.63 Å", "Voronoi_volume_A3": 13.3}, "guest_to_neighbours_A": {"Cu": [2.55, 2.55, 2.63, 2.64, 2.66, 2.71, 2.71, 2.76, 2.77, 2.9, 2.9, 3.01, 3.01]}, "guest_Voronoi_volume_A3": 14.6, "largest_move_of_the_host_but_for_the_pushed_atom_A": 0.42, "guest_Bader_charge_e": -0.48, "segregation_energy_eV": -0.23}}, {"form": "on a site of Cu, whose atom it has pushed into a hole, on the plane", "such_places_per_nm2": 7.0, "r²SCAN": {"site_without_the_guest": {"neighbours": "12 Cu at a mean 2.63 Å", "Voronoi_volume_A3": 13.3}, "guest_off_that_site_A": 0.58, "guest_to_neighbours_A": {"Cu": [2.4, 2.4, 2.43, 2.56, 2.56, 2.6, 2.6, 2.89, 2.9]}, "guest_Voronoi_volume_A3": 13.7, "largest_move_of_the_host_but_for_the_pushed_atom_A": 0.25, "guest_Bader_charge_e": -0.51, "segregation_energy_eV": -0.23}}, {"form": "interstitial, on the plane", "such_places_per_nm2": 7.0, "r²SCAN": {"nearest_site_of_the_clean_cell_A": 1.95, "guest_to_neighbours_A": {"Cu": [2.29, 2.29, 2.39, 2.39, 2.39, 2.39, 2.46, 2.7, 2.72]}, "guest_Voronoi_volume_A3": 11.3, "largest_move_of_the_host_A": 0.37, "guest_Bader_charge_e": -0.59, "segregation_energy_eV": -0.17}}, {"form": "in place of Cu, 3.4 Å from the plane (the tightest site)", "such_places_per_nm2": 13.99, "r²SCAN": {"site_without_the_guest": {"neighbours": "12 Cu at a mean 2.53 Å", "Voronoi_volume_A3": 11.4}, "guest_to_neighbours_A": {"Cu": [2.41, 2.53, 2.54, 2.54, 2.58, 2.58, 2.58, 2.6, 2.66, 2.67, 2.81, 2.81]}, "guest_Voronoi_volume_A3": 12.4, "largest_move_of_the_host_A": 0.23, "guest_Bader_charge_e": -0.53, "segregation_energy_eV": -0.02}}], "lowest_form": {"segregation_energy_eV": {"r²SCAN": -0.95, "PBEsol": -0.85, "RPBE": -0.77}, "agreement": "The methods agree on the sign. In r²SCAN, PBEsol and RPBE the boundary binds the guest. They span 0.18 eV, or 19% of the largest."}, "cohesion": {"method": "The cell is parted at the weakest cut that was found for the clean boundary (others may be as weak) by 13 Å of vacuum, with a dipole correction, and relaxed. The change in the work of separation is the guest's energy on the faces less that in its lowest form at the boundary (Rice and Wang's measure), so a positive one strengthens it and a negative one embrittles it. This is ideal brittle parting, with no plasticity, and it matters only as far as the guest gathers there. r²SCAN relaxed 4 of the potential's forms on the faces.", "lab_check": "This sort passed its lab check, of the sign of a guest's effect on cohesion in metals. Most of those measurements are loose, and the size of the change is unchecked.", "with_the_guest_in_its_lowest_form_on_or_just_under_either_face": {"form": "added, 1.0 Å beyond the outermost plane of a face", "r²SCAN": {"guest_to_neighbours_A": {"Cu": [2.52, 2.54, 2.54, 2.55, 2.56, 2.6]}, "largest_move_of_the_host_A": 0.09, "guest_Bader_charge_e": -0.61, "change_in_work_function_eV": 0.14, "segregation_energy_eV": -2.89}, "change_in_work_of_separation_eV_per_guest": {"r²SCAN": -1.94, "PBEsol": -1.78, "RPBE": -1.6}, "at_this_coverage": {"r²SCAN": {"J_m2": -0.36, "percent_of_the_clean_work": -12.7}}, "agreement": "The methods agree on the sign. In r²SCAN, PBEsol and RPBE it lowers the work of separation of the boundary. They span 0.34 eV, or 18% of the largest."}, "with_the_guest_left_where_that_cut_finds_it": {"form": "1.4 Å beyond the outermost plane of a face, with one Cu site left empty on the other face", "r²SCAN": {"site_without_the_guest": {"neighbours": "6 Cu at a mean 2.46 Å"}, "guest_to_neighbours_A": {"Cu": [2.32, 2.32, 2.38]}, "largest_move_of_the_host_A": 0.12, "guest_Bader_charge_e": -0.56, "change_in_work_function_eV": 0.39, "segregation_energy_eV": -2.58}, "change_in_work_of_separation_eV_per_guest": {"r²SCAN": -1.62, "PBEsol": -1.38, "RPBE": -1.42}, "at_this_coverage": {"r²SCAN": {"J_m2": -0.3, "percent_of_the_clean_work": -10.6}}, "agreement": "The methods agree on the sign. In r²SCAN, PBEsol and RPBE it lowers the work of this parting, which isn't the easiest. They span 0.24 eV, or 15% of the largest."}}, "structure": {"about": "The lowest form at the boundary, relaxed in r²SCAN, in Å, from the guest outwards. The boundary is normal to z.", "cell": [[10.727, 0.0, 0.0], [3.576, 7.995, 0.0], [0.0, 0.0, 24.686]], "atoms": "Se 0.00 0.00 0.00; Cu 0.00 -0.01 2.29; Cu 0.00 0.82 -2.33; Cu 1.82 -0.84 -1.46; Cu -1.83 -0.86 -1.45; Cu 0.01 -2.44 -0.56; Cu -1.83 1.62 -0.56; Cu 1.82 1.63 -0.56; Cu -1.90 -1.66 1.18; Cu 1.91 -1.66 1.18; Cu -0.01 2.62 1.17; Cu 0.00 -1.63 -3.07; Cu -0.01 3.19 -1.46; Cu 3.62 0.01 0.00; Cu -3.63 0.00 0.00; Cu 1.80 1.60 2.83; Cu -1.80 1.59 2.83; Cu 0.01 -2.42 2.85; Cu -1.80 -0.85 3.71; Cu 1.79 -0.84 3.71; Cu 3.57 0.00 2.27; Cu -3.58 -0.01 2.27; Cu -1.79 -0.03 -3.86; Cu 1.79 -0.02 -3.86; Cu 1.79 2.38 -3.05; Cu -1.80 2.38 -3.05; Cu -1.79 -3.20 -2.29; Cu -3.58 0.79 -2.29; Cu 1.79 -3.21 -2.29; Cu 3.58 0.80 -2.29; Cu 3.59 -2.39 -0.59; Cu -1.79 -3.98 -0.01; Cu -3.60 -2.41 -0.57; Cu 1.81 -3.99 0.00; Cu -3.59 2.43 1.14; Cu 3.59 2.45 1.14; Cu 0.00 0.79 4.54; Cu -0.01 3.15 3.71; Cu -1.77 -4.00 2.27; Cu 0.00 1.58 -4.68; Cu -1.82 3.99 2.27; Cu 3.57 -1.62 -3.05; Cu -3.58 -1.62 -3.05; Cu -3.58 3.16 -1.46; Cu 3.58 3.17 -1.44; Cu 3.58 -2.41 2.87; Cu -3.60 -2.43 2.85; Cu 0.00 -0.82 -5.45; Cu 0.00 3.97 -3.86; Cu 0.00 -1.62 5.30; Cu 1.79 -2.42 -4.67; Cu -1.79 -2.42 -4.67; Cu -5.37 -0.84 -1.47; Cu 5.37 1.61 -0.58; Cu -5.38 -1.57 1.14; Cu 3.58 0.79 4.55; Cu -3.58 0.79 4.55; Cu -1.79 -3.21 4.55; Cu 1.79 -3.21 4.55; Cu 3.58 3.15 3.71; Cu -3.59 3.14 3.72; Cu 1.79 2.37 5.30; Cu -1.79 2.37 5.31; Cu 3.58 1.58 -4.67; Cu -3.58 1.58 -4.67; Cu 5.36 1.58 2.82; Cu -1.79 -0.02 6.11; Cu 1.79 -0.02 6.11; Cu 1.79 3.18 -5.45; Cu -1.79 3.18 -5.45; Cu -1.79 0.79 -6.26; Cu 1.79 0.79 -6.26; Cu -3.58 -0.82 -5.45; Cu 3.58 -0.82 -5.45; Cu -5.37 -0.84 3.72; Cu 3.58 3.97 -3.86; Cu -3.58 3.98 -3.86; Cu -3.58 -1.63 5.31; Cu 3.57 -1.62 5.32; Cu -5.36 -0.02 -3.86; Cu 5.36 2.38 -3.05; Cu -5.37 -3.20 -2.29; Cu -5.39 -3.98 0.00; Cu 0.00 -3.21 -6.26; Cu 5.37 3.98 2.27; Cu 0.00 1.58 6.92; Cu 0.00 3.97 6.11; Cu 0.00 2.39 -7.06; Cu -1.79 -1.61 -7.07; Cu 1.79 -1.61 -7.07; Cu -5.37 -2.41 -4.67; Cu -1.79 -2.42 6.92; Cu 1.79 -2.41 6.93; Cu -5.37 -3.21 4.55; Cu 0.00 -0.82 7.70; Cu 0.00 -0.03 -7.82; Cu 3.58 -3.21 -6.26; Cu -3.58 -3.21 -6.26; Cu 5.36 2.37 5.31; Cu 3.57 1.58 6.93; Cu -3.58 1.58 6.92; Cu 3.57 3.97 6.11; Cu -3.58 3.97 6.12; Cu -5.37 -0.02 6.12; Cu -3.58 2.39 -7.07; Cu 3.58 2.39 -7.07; Cu 5.36 3.18 -5.45; Cu 5.36 0.79 -6.26; Cu 1.79 3.18 7.70; Cu -1.79 3.18 7.70; Cu -3.58 -0.82 7.70; Cu 3.58 -0.82 7.70; Cu -3.58 -0.03 -7.82; Cu 3.58 -0.03 -7.82; Cu -1.79 0.79 8.51; Cu 1.79 0.79 8.51; Cu -1.79 3.97 -7.82; Cu 1.79 3.97 -7.82; Cu 0.00 -2.38 -8.66; Cu -1.79 1.62 -8.66; Cu 1.79 1.61 -8.66; Cu -5.36 -1.61 -7.07; Cu -5.36 -2.42 6.93; Cu 0.00 -3.21 8.51; Cu 0.00 2.39 9.32; Cu -1.79 -1.61 9.32; Cu 1.79 -1.61 9.32; Cu -3.58 -2.38 -8.66; Cu 3.57 -2.38 -8.66; Cu 1.79 -0.82 -9.54; Cu -1.79 -0.82 -9.54; Cu -3.57 -3.21 8.51; Cu 3.57 -3.21 8.51; Cu 5.36 3.18 7.70; Cu 0.00 3.18 -9.54; Cu 0.00 -0.03 10.07; Cu 5.36 0.79 8.51; Cu 0.00 0.77 -10.08; Cu 3.57 2.39 9.32; Cu -3.58 2.39 9.32; Cu 5.36 3.97 -7.82; Cu 5.36 1.62 -8.66; Cu 3.58 3.18 -9.54; Cu -3.58 3.18 -9.54; Cu -3.58 -0.03 10.07; Cu 3.57 -0.03 10.07; Cu 3.58 0.77 -10.08; Cu -3.58 0.77 -10.08; Cu 1.79 -3.23 -10.08; Cu -1.79 -3.23 -10.08; Cu -5.36 -1.61 9.32; Cu -1.79 3.97 10.07; Cu 1.79 3.97 10.07; Cu -5.36 -0.82 -9.54; Cu 0.00 -2.38 10.91; Cu -1.79 1.61 10.91; Cu 1.79 1.61 10.91; Cu 0.00 -1.68 -11.22; Cu 1.79 2.31 -11.22; Cu -1.79 2.31 -11.22; Cu -3.57 -2.39 10.91; Cu 3.57 -2.38 10.91; Cu -5.36 -3.23 -10.08; Cu 3.58 -1.68 -11.22; Cu -3.58 -1.68 -11.22; Cu 1.79 -0.82 11.80; Cu -1.79 -0.82 11.80; Cu 5.36 3.97 10.07; Cu 0.00 3.18 11.80; Cu 5.36 1.61 10.91; Cu 0.00 0.77 12.34; Cu 5.36 2.31 -11.22; Cu 3.58 3.18 11.80; Cu -3.58 3.18 11.80; Cu 3.58 0.77 12.34; Cu -3.58 0.77 12.34; Cu 1.79 -3.23 12.34; Cu -1.79 -3.23 12.34; Cu -5.36 -0.82 11.80; Cu -5.36 -3.23 12.34"}, "run_times": ["relaxations with the learned potential PET-MAD, which propose the guest's sites, 3 runs (108 to 180 atoms): 111 to 219 s each on 16 vCPUs (AMD EPYC).", "r²SCAN relaxation, 5 runs (108 to 180 atoms): 95 to 217 s each on 8 vCPUs (AMD EPYC).", "r²SCAN single point, with a search for lower electronic states, in the DFT code, 9 runs (108 to 181 atoms): 354 to 1,070 s each on 16 vCPUs (AMD EPYC).", "PBEsol stresses of the perfect crystal, for its lattice, in the DFT code (1 atoms): 4 s on 16 vCPUs (AMD EPYC).", "PBEsol single point, with a search for lower electronic states, in the DFT code, 2 runs (108 atoms): 319 to 349 s each on 8 vCPUs (AMD EPYC).", "RPBE stresses of the perfect crystal, for its lattice, in the DFT code (1 atoms): 5 s on 16 vCPUs (AMD EPYC).", "RPBE single point, with a search for lower electronic states, in the DFT code, 2 runs (108 atoms): 454 to 466 s each on 8 vCPUs (AMD EPYC).", "r²SCAN relaxation, 8 runs (180 to 181 atoms): 124 to 242 s each on 16 vCPUs (AMD EPYC, Intel Xeon).", "r²SCAN single point, with a search for lower electronic states, in the DFT code, 2 runs (180 to 181 atoms): 73 to 88 s each on one H200.", "PBEsol single point, with a search for lower electronic states, in the DFT code (180 atoms): 41 s on one H100.", "PBEsol single point, with a search for lower electronic states, in the DFT code, 3 runs (180 to 181 atoms): 28 to 38 s each on one H200.", "RPBE single point, with a search for lower electronic states, in the DFT code, 3 runs (180 to 181 atoms): 28 to 42 s each on one H200.", "RPBE single point, with a search for lower electronic states, in the DFT code (180 atoms): 31 s on one H100.", "r²SCAN relaxation, 5 runs (180 to 181 atoms): 15 to 21 s each on one H200.", "r²SCAN relaxation (180 atoms): 19 s on one H100.", "r²SCAN single point, with a search for lower electronic states, in the DFT code, 2 runs (180 atoms): 91 to 94 s each on one H100.", "PBEsol single point, with a search for lower electronic states, in the DFT code (180 atoms): 823 s on 16 vCPUs (AMD EPYC).", "RPBE single point, with a search for lower electronic states, in the DFT code (180 atoms): 585 s on 16 vCPUs (AMD EPYC)."]}